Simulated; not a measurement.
{"formula": "K3AsO3Se", "space_group": "P2_1/m", "property": "Bader charges", "method": {"name": "r²SCAN, with Bader's analysis of the density", "program": "our DFT code", "known_error": "In our tests on over 100 crystals, our DFT code's and VASP's mean charges of an element differed by 0.01 e in the median, and by about 0.3 e at most, in perchlorates, where our DFT code's match a calculation with all the electrons."}, "notes": ["A Bader charge is not an oxidation state: in a salt it's usually smaller, and in an alloy it also counts how the atoms share the space.", "Our own script averages the atoms' charges, and gives any maximum of the density on a bond between two like atoms of a non-metal or metalloid to those atoms.", "The remaining notes are on the crystal's structure and ground state.", "The gap in r²SCAN is typically 20 to 30% too narrow, by our tests."], "values": {"mean_charges_e": {"K": 0.85, "As": 2.29, "O": -1.3, "Se": -0.94}, "mean_basin_volumes_Å3": {"K": 21.5, "As": 10.3, "O": 19.4, "Se": 42.5}}, "structure": {"cell": {"a": 6.854, "b": 5.938, "c": 8.955, "beta": 104.73}, "sites": [["K", "2e", 0.1766, 0.25, 0.0317], ["K", "2e", 0.2778, 0.25, 0.4822], ["K", "2e", 0.7476, 0.25, 0.2399], ["As", "2e", 0.8057, 0.25, 0.7103], ["O", "2e", 0.6941, 0.25, 0.519], ["O", "4f", 0.052, 0.5168, 0.2381], ["Se", "2e", 0.5566, 0.25, 0.8479]], "relaxed_in": "r²SCAN", "starting_structure": "a guess, made by putting other elements into another crystal's structure, and relaxing or resizing it with learned potentials"}, "ground_state": {"method": "r²SCAN", "program": "our DFT code", "energy_above_hull_meV_per_atom": 0, "magnetic_order": "none"}, "run_times": {"this_property": ["Our DFT code, r²SCAN single point with Bader charges (16 atoms, 120 k-points): 21 s on 16 vCPUs (Intel Xeon)."]}}